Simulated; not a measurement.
{"property": "binding of a point defect to a dislocation", "host": "Rh", "host_structure": "fcc", "dislocation": "1/2⟨110⟩ 60° dislocation", "burgers_vector": "1/2⟨110⟩, 2.67 Å long", "line": "⟨110⟩", "glide_plane": "{111}", "defect": "P in place of Rh", "series": ["Substitutes for Rh, and its vacancy, at the 1/2⟨110⟩ 60° dislocation in Rh, by defect", "P in place of Rh at the dislocations of Rh, by dislocation", "Substitutional P at the 1/2⟨110⟩ 60° dislocation in fcc elements, by host"], "definition": "The defect's energy in the perfect crystal less that at its best place found at the core, each over the same cell without it, so that a positive value means attraction. The defect is defined by the atoms added and removed, and may take any shape.", "cell": "A periodic cell of 630 atoms, 8.0 Å long along the line, has two straight dislocations of opposite sign. Each lies 24 Å from the nearest other, and the cell was strained to cancel its mean normal stresses across the line, which leaves shear stresses of up to 1.8 GPa. Like dislocations repeat every 41 Å on a glide plane, which makes a split or spread core narrower than a lone one. One dislocation takes the defect.", "method": "Plane-wave PAW DFT in our DFT code, at 0 K, with no vibrations or spin–orbit coupling. Every run has a cutoff of 330 eV (the middle of its fade, and below the program's default for many elements), with our DFT code's larger frozen core for Rh, and Gaussian smearing of 0.25 eV. PBEsol relaxed the structures, at its own lattice. The values in r²SCAN and RPBE are single points on those, scaled to each one's own volume. Each supercell's energy follows our DFT code's search for lower electronic states, magnetic ones included. The reference is a perfect supercell of 243 atoms with the same length along the line. Forces are under 0.02 eV/Å, with the atoms over 11 Å across the line from the defect held, on a 1×1×2 k-mesh that is shifted by a quarter step. Half-shifted meshes of 2×3×8 and 3×3×8 in the two cells, run from the same moments with no new search, change PBEsol's binding by +0.02 eV, which is added to each method's value. They also decide between places within 0.08 eV.", "search": "At the core the learned potential PET-MAD made 42 relaxations, from unlike sites and from random leaps. DFT relaxed 6 structures: the lowest of those and some sites picked for their strain or bonding. The perfect crystal was searched likewise, with 1 in DFT.", "known_errors": "This kind of calculation narrowly missed its check against measurements. r²SCAN gave 9 of 13 bindings within a factor of 1.5 (median error 18%), while H in Al, N in Fe, O in Ta and Ag in Al were 36 to 70% too weak. Differences between like cases had 13 of 16 signs right, but a median error of 53%, where 50% was allowed. That covers only the hosts Al, Fe, Ni, Cu, Ag, Ta and W. In a test with embedded-atom potentials, this cell bound a vacancy 15% more strongly in Al and 26% more strongly in Cu than a cell over twice as wide. In 5 DFT repeats, a line at least half as long again changed the binding by 0.015 eV (3%) on average. In 11 random cases, a search twice as wide and from another seed changed none by over 0.03 eV (3%). On nine bindings in Al, Cu, Mo and W, eight of them in smaller cells, r²SCAN in VASP differed by 0.012 eV (2%) on average, and by at most 0.035 eV (9%). On 27 in Al, Nb and Ta it differed by 0.029 eV (4%) on average, and most for Fe, whose moments differed too: by 0.12 eV (14%) in Ta, and by 0.23 eV in Nb, where our DFT code found no binding. In 58 tests of r²SCAN, PBEsol and RPBE on small cells, these settings gave forces within 0.5% of those at 600 eV with the default cores.", "binding_energy_eV": {"PBEsol": 0.96, "r²SCAN": 0.95, "RPBE": 0.91}, "agreement": "All find attraction. They span 0.05 eV, or 5% of their mean size.", "by_place": {"about": "PBEsol's binding at each unlike place that it relaxed, on the relaxations' mesh, plus the finer meshes' change of the best place's binding. So the other rows can be 0.1 eV off.", "columns": ["x from the core's middle (Å)", "y", "the clean site's volume (% over the crystal's)", "nearest atoms", "binding (eV)"], "rows": [[-2.9, -0.8, -2.5, "11 Rh at 2.39–2.90 Å", 0.96], [-5.1, -0.8, -2.3, "11 Rh at 2.40–2.93 Å", 0.86], [5.9, -0.7, -0.8, "10 Rh at 2.38–2.91 Å", 0.82], [-2.4, 1.5, 7.3, "7 Rh at 2.30–2.86 Å", 0.58], [-4.4, -3.2, -3.2, "12 Rh at 2.50–2.93 Å", 0.25], [3.1, -11.9, -0.2, "12 Rh at 2.60–2.74 Å", 0.03, "between the dislocations"]]}, "structures_in_PBEsol": {"about": "Of the main states. Atoms are given in Å from the guest, with z along the line, and at the core y normal to {111}. The crystal's nearest neighbours are 2.67 Å apart. A Löwdin charge depends on its basis, and suits only a comparison of the two places.", "clean_core": {"atoms_unlike_the_crystal's_by_common_neighbour_analysis_in_2.67_ang_of_line": {"hcp": 7, "other": 3}}, "at_the_core": {"ang_from_the_core's_middle": 3.0, "side": "the extra half-plane's (compressed)", "clean_site's_Voronoi_volume_percent_over_the_crystal's": -2.5, "nearest_atoms": "11 Rh at 2.39–2.90 Å", "ang_off_its_site": 0.16, "host_atoms_that_moved_over_0.3_bonds": 0, "Lowdin_charge_e": -0.05, "moment_added_to_the_cell_muB": 0.0, "atoms": ["P 0.00 0.00 0.00", "Rh 0.11 1.99 -1.31", "Rh -2.07 -0.06 1.22", "Rh 2.11 -0.07 1.19", "Rh -2.02 -0.04 -1.38", "Rh 0.19 2.08 1.34", "Rh 2.06 -0.07 -1.39", "Rh 0.71 -2.28 1.10", "Rh 0.00 -0.17 2.64", "Rh -1.50 -2.32 -0.18", "Rh 0.02 -0.21 -2.86", "Rh 0.73 -2.35 -1.55", "Rh -2.43 2.20 0.00", "Rh 2.72 2.15 0.02", "Rh -1.51 -2.30 2.51", "Rh 2.95 -2.31 -0.25", "Rh -1.51 -2.31 -2.85"]}, "in_the_perfect_crystal": {"nearest_atoms": "12 Rh at 2.61–2.69 Å", "ang_off_its_site": 0.04, "host_atoms_that_moved_over_0.3_bonds": 0, "Lowdin_charge_e": -0.11, "moment_added_to_the_cell_muB": 0.0, "atoms": ["P 0.00 0.00 0.00", "Rh -0.01 0.01 2.61", "Rh 0.75 -2.16 1.29", "Rh 2.29 0.00 1.29", "Rh 1.52 2.17 -0.04", "Rh -0.78 2.17 1.29", "Rh -2.31 0.01 1.29", "Rh -1.54 -2.16 -0.03", "Rh 2.29 0.00 -1.36", "Rh 0.76 -2.16 -1.36", "Rh -0.01 0.00 -2.67", "Rh -0.78 2.17 -1.36", "Rh -2.32 0.01 -1.36", "Rh 1.53 2.19 2.64", "Rh -1.55 -2.18 2.64", "Rh 3.08 -2.18 -0.04", "Rh -3.10 2.19 -0.04", "Rh 1.53 2.18 -2.71", "Rh -1.55 -2.17 -2.71"]}}, "run_times": ["PBEsol relaxation of the host alone in the dipole's cell, with a search for lower electronic states, in our DFT code (630 atoms): 153 s on one H200.", "a search of a defect's sites and shapes, with the learned potential PET-MAD, 2 runs (243 to 630 atoms): 138 to 259 s each on 16 vCPUs (AMD EPYC).", "PBEsol relaxation of the defect in the dipole's cell, with a search for lower electronic states, in our DFT code, 5 runs (630 atoms): 135 to 145 s each on one H200.", "PBEsol relaxation of the defect in the dipole's cell, with a search for lower electronic states, in our DFT code (630 atoms): 156 s on one H100.", "PBEsol single point of the host alone in the dipole's cell, on a finer mesh, in our DFT code (630 atoms): 138 s on one H200.", "PBEsol single point of the defect in the dipole's cell, on a finer mesh, in our DFT code (630 atoms): 140 s on one H200.", "r²SCAN single point of the defect in the dipole's cell, with a search for lower electronic states, in our DFT code (630 atoms): 254 s on one H100.", "r²SCAN single point of the host alone in the dipole's cell, with a search for lower electronic states, in our DFT code (630 atoms): 235 s on one H200.", "RPBE single point of the defect in the dipole's cell, with a search for lower electronic states, in our DFT code (630 atoms): 139 s on one H200.", "RPBE single point of the host alone in the dipole's cell, with a search for lower electronic states, in our DFT code (630 atoms): 135 s on one H200.", "PBEsol relaxation of the host alone in the perfect supercell, with a search for lower electronic states, in our DFT code (243 atoms): 627 s on 16 vCPUs (AMD EPYC).", "PBEsol relaxation of the defect in the perfect supercell, with a search for lower electronic states, in our DFT code (243 atoms): 806 s on 16 vCPUs (AMD EPYC).", "PBEsol single point of the host alone in the perfect supercell, on a finer mesh, in our DFT code (243 atoms): 26 s on one H100.", "PBEsol single point of the defect in the perfect supercell, on a finer mesh, in our DFT code (243 atoms): 23 s on one H200.", "r²SCAN single point of the defect in the perfect supercell, with a search for lower electronic states, in our DFT code (243 atoms): 1,349 s on 16 vCPUs (AMD EPYC).", "r²SCAN single point of the host alone in the perfect supercell, with a search for lower electronic states, in our DFT code (243 atoms): 1,103 s on 16 vCPUs (AMD EPYC).", "RPBE single point of the defect in the perfect supercell, with a search for lower electronic states, in our DFT code (243 atoms): 1,008 s on 16 vCPUs (AMD EPYC).", "RPBE single point of the host alone in the perfect supercell, with a search for lower electronic states, in our DFT code (243 atoms): 514 s on 16 vCPUs (AMD EPYC)."]}